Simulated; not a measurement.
{"formula": "RaClF", "space_group": "P4/nmm", "property": "orbital make-up of the electronic states", "method": {"name": "r²SCAN+rVV10, with Löwdin's projections of the states", "program": "our DFT code", "known_error": "In our tests on 61 crystals, our DFT code and VASP agreed within 0.05 eV on a centre and 1 point on a share nine times in ten, but another choice of orbitals often changes a share by 10 to 60% of itself, and typically moves a centre by 0.1 eV, or by 0.3 for an early metal's d and 0.7 for a metal's p."}, "notes": ["Our DFT code projects the states on free atoms' orbitals, made orthogonal by Löwdin's method, and our own script averages over energy, so counts and shares are approximate.", "A shell's centre is the mean energy of the middle 80% of its filled states, over all its element's atoms, and its marks are the means around their 10% and 90% points. Its count includes its share of the bonds, so a formally empty shell has one too.", "What a shell has below the lowest energy that is counted, as in the 2s bands of N, O and F, is left out, so its count can be short.", "Energies are from the valence-band top, and states are counted down to −12 eV. A shell may have gaps between its marks, so its centre is a mean and needn't be a level. Weight in a distant band can pull a mark far out, and the centre too.", "The shares of the highest filled and the lowest empty state are means over any states that are degenerate with them. Those within 0.3 eV can differ, since a flatter band nearby can outweigh that state.", "The rest of the states lies in shells that aren't named, such as most elements' outer s, or in no orbital, as between the atoms. Most metals' empty p shells aren't projected on, so their neighbours' counts and shares take in part of that weight.", "The empty d shell of Ra is projected on for the shares, and not for the counts.", "The d shell of Ra is wide enough to take in part of the neighbours' states, so its weight in the filled states can be too high.", "The values leave out spin–orbit coupling.", "The remaining notes are on the crystal's structure and ground state.", "Nearly all the compounds of Ra from which the hull is built are copies of like elements' compounds, so a missing competing phase is likelier than usual.", "The gap of a halide in r²SCAN+rVV10 is typically 25 to 35% too narrow, by our tests."], "values": {"filled_shells": {"Cl 3p": {"electrons_per_atom": 5.8, "centre_eV": -0.6, "lower_mark_eV": -1.5, "upper_mark_eV": -0.2}, "F 2p": {"electrons_per_atom": 5.8, "centre_eV": -1.97, "lower_mark_eV": -3.0, "upper_mark_eV": -1.3}}, "shares_within_0.3_eV_of_the_valence_band_top_percent": {"Cl 3p": 89, "F 2p": 6, "Ra 6d": 2, "the rest": 3}, "shares_within_0.3_eV_of_the_conduction_band_bottom_percent": {"Ra 6d": 74, "Cl 3p": 1, "F 2p": 1, "the rest": 25}, "shares_of_the_highest_filled_state_percent": {"Cl 3p": 84, "F 2p": 12, "the rest": 3}, "shares_of_the_lowest_empty_state_percent": {"Ra 6d": 80, "the rest": 20}}, "structure": {"origin_choice": 2, "cell": {"a": 4.515, "c": 7.337}, "sites": [["Ra", "2c", 0.25, 0.25, 0.2057], ["Cl", "2c", 0.25, 0.25, 0.6525], ["F", "2a", 0.75, 0.25, 0]], "relaxed_in": "r²SCAN+rVV10", "starting_structure": "a guess, made by putting other elements into another crystal's structure, with its cell estimated from like compounds, by learned potentials and a fit to DFT's volumes"}, "ground_state": {"method": "r²SCAN+rVV10", "program": "our DFT code", "energy_above_hull_meV_per_atom": 0, "magnetic_order": "none"}, "run_times": {"this_property": ["Our DFT code, r²SCAN+rVV10 single point with density of states, 2 runs (6 atoms, 144 k-points, 1,152-point k-mesh for the density of states): 15 to 20 s each on 16 vCPUs (Intel Xeon).", "Of these, the runs added for the analysis of the shells (methods run: r²SCAN+rVV10) used 5.3 vCPU-minutes.", "Of these, the runs added for the analysis of the band edges (methods run: r²SCAN+rVV10) used 4.0 vCPU-minutes.", "A calculation may also rest on runs that weren't added for it."]}}